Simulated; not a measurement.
{"series": "Diffusion of B along the (10-12)[1-210] symmetric tilt boundary of metals", "what_changes": "the host", "about": "These values are gathered from the members' own records, and the series may have further members that aren't given here. A pair of members is compared in the methods that have both. The methods disagree on it if two put it in opposite orders, each by more than any stated margin, and it's otherwise too close to tell if one is within that margin. Signs are counted likewise. A percentage is null where the mean size is within the margin. Agreement between methods doesn't show that they're right.", "quantities": [{"quantity": "activation energy in the easiest direction, in eV", "methods_and_checks": [{"for": ["Co (hcp)"], "about": "Each activation energy counts from the lowest state in its own cell, so a boundary that binds the mover can have a higher one than the crystal and still carry more. H, B, C, N and O were made to travel only as interstitials. This sort missed its lab check, of activation energies in metals. Differences between guests in one metal were off by 0.41 eV, or 148% of their measured size. Differences between metals' self-diffusion were off by 0.50 eV, or 54% of their measured size. Most guests' measurements are of the triple product, which includes segregation, and were compared with the route's top over the guest in the perfect crystal. The median of three of our higher-energy boundaries stood for a polycrystal. Each was taken in its easiest direction, though a real polycrystal needs the harder ones too."}, {"for": ["Ru (hcp)"], "about": "r²SCAN forms and saddles in the DFT code, from a learned potential's search, with the other methods as single points on those structures, scaled to their own lattices. They're at 0 K, with one defect in a small periodic cell. Each activation energy counts from the lowest state in its own cell, so a boundary that binds the mover can have a higher one than the crystal and still carry more. H, B, C, N and O were made to travel only as interstitials. This sort missed its lab check, of activation energies in metals. Differences between guests in one metal were off by 0.41 eV, or 148% of their measured size. Differences between metals' self-diffusion were off by 0.50 eV, or 54% of their measured size. Most guests' measurements are of the triple product, which includes segregation, and were compared with the route's top over the guest in the perfect crystal. The median of three of our higher-energy boundaries stood for a polycrystal. Each was taken in its easiest direction, though a real polycrystal needs the harder ones too."}], "members": [{"member": "Co (hcp)"}, {"member": "Ru (hcp)", "r²SCAN": 0.86, "PBEsol": 0.89, "RPBE": 0.81}]}, {"quantity": "segregation energy of the lowest state, in eV (negative where it's bound)", "methods_and_checks": [{"for": ["Co (hcp)"], "about": "Each activation energy counts from the lowest state in its own cell, so a boundary that binds the mover can have a higher one than the crystal and still carry more. H, B, C, N and O were made to travel only as interstitials. This sort missed its lab check, of activation energies in metals. Differences between guests in one metal were off by 0.41 eV, or 148% of their measured size. Differences between metals' self-diffusion were off by 0.50 eV, or 54% of their measured size. Most guests' measurements are of the triple product, which includes segregation, and were compared with the route's top over the guest in the perfect crystal. The median of three of our higher-energy boundaries stood for a polycrystal. Each was taken in its easiest direction, though a real polycrystal needs the harder ones too."}, {"for": ["Ru (hcp)"], "about": "r²SCAN forms and saddles in the DFT code, from a learned potential's search, with the other methods as single points on those structures, scaled to their own lattices. They're at 0 K, with one defect in a small periodic cell. Each activation energy counts from the lowest state in its own cell, so a boundary that binds the mover can have a higher one than the crystal and still carry more. H, B, C, N and O were made to travel only as interstitials. This sort missed its lab check, of activation energies in metals. Differences between guests in one metal were off by 0.41 eV, or 148% of their measured size. Differences between metals' self-diffusion were off by 0.50 eV, or 54% of their measured size. Most guests' measurements are of the triple product, which includes segregation, and were compared with the route's top over the guest in the perfect crystal. The median of three of our higher-energy boundaries stood for a polycrystal. Each was taken in its easiest direction, though a real polycrystal needs the harder ones too."}], "members": [{"member": "Co (hcp)"}, {"member": "Ru (hcp)", "r²SCAN": -0.96, "PBEsol": -1.01, "RPBE": -0.86}]}, {"quantity": "activation energy in the easiest direction less the perfect crystal's, in eV", "methods_and_checks": [{"for": ["Co (hcp)"], "about": "Each activation energy counts from the lowest state in its own cell, so a boundary that binds the mover can have a higher one than the crystal and still carry more. H, B, C, N and O were made to travel only as interstitials. This sort missed its lab check, of activation energies in metals. Differences between guests in one metal were off by 0.41 eV, or 148% of their measured size. Differences between metals' self-diffusion were off by 0.50 eV, or 54% of their measured size. Most guests' measurements are of the triple product, which includes segregation, and were compared with the route's top over the guest in the perfect crystal. The median of three of our higher-energy boundaries stood for a polycrystal. Each was taken in its easiest direction, though a real polycrystal needs the harder ones too."}, {"for": ["Ru (hcp)"], "about": "r²SCAN forms and saddles in the DFT code, from a learned potential's search, with the other methods as single points on those structures, scaled to their own lattices. They're at 0 K, with one defect in a small periodic cell. Each activation energy counts from the lowest state in its own cell, so a boundary that binds the mover can have a higher one than the crystal and still carry more. H, B, C, N and O were made to travel only as interstitials. This sort missed its lab check, of activation energies in metals. Differences between guests in one metal were off by 0.41 eV, or 148% of their measured size. Differences between metals' self-diffusion were off by 0.50 eV, or 54% of their measured size. Most guests' measurements are of the triple product, which includes segregation, and were compared with the route's top over the guest in the perfect crystal. The median of three of our higher-energy boundaries stood for a polycrystal. Each was taken in its easiest direction, though a real polycrystal needs the harder ones too."}], "members": [{"member": "Co (hcp)"}, {"member": "Ru (hcp)", "r²SCAN": -0.89, "PBEsol": -0.92, "RPBE": -0.86}]}, {"quantity": "activation energy of that mover's dilute flux in the easiest direction less the perfect crystal's, in eV (with the segregation energy counted)", "methods_and_checks": [{"for": ["Co (hcp)"], "about": "Each activation energy counts from the lowest state in its own cell, so a boundary that binds the mover can have a higher one than the crystal and still carry more. H, B, C, N and O were made to travel only as interstitials. This sort missed its lab check, of activation energies in metals. Differences between guests in one metal were off by 0.41 eV, or 148% of their measured size. Differences between metals' self-diffusion were off by 0.50 eV, or 54% of their measured size. Most guests' measurements are of the triple product, which includes segregation, and were compared with the route's top over the guest in the perfect crystal. The median of three of our higher-energy boundaries stood for a polycrystal. Each was taken in its easiest direction, though a real polycrystal needs the harder ones too."}, {"for": ["Ru (hcp)"], "about": "r²SCAN forms and saddles in the DFT code, from a learned potential's search, with the other methods as single points on those structures, scaled to their own lattices. They're at 0 K, with one defect in a small periodic cell. Each activation energy counts from the lowest state in its own cell, so a boundary that binds the mover can have a higher one than the crystal and still carry more. H, B, C, N and O were made to travel only as interstitials. This sort missed its lab check, of activation energies in metals. Differences between guests in one metal were off by 0.41 eV, or 148% of their measured size. Differences between metals' self-diffusion were off by 0.50 eV, or 54% of their measured size. Most guests' measurements are of the triple product, which includes segregation, and were compared with the route's top over the guest in the perfect crystal. The median of three of our higher-energy boundaries stood for a polycrystal. Each was taken in its easiest direction, though a real polycrystal needs the harder ones too."}], "members": [{"member": "Co (hcp)"}, {"member": "Ru (hcp)", "r²SCAN": -1.85, "PBEsol": -1.93, "RPBE": -1.72}]}]}